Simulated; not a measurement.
{"formula": "HfNi4Al8", "space_group": "I4/mmm", "property": "plasma frequency and Fermi velocity", "method": {"name": "r²SCAN", "program": "The DFT code and BoltzTraP2 26.3.1", "known_error": "In our tests on 28 metals, its plasma frequencies missed the measured ones by 13% in the median and were mostly too high, most of all in the magnets Fe and FeSn, at 1.7 and 2.6 times the measured."}, "notes": ["BoltzTraP2 interpolated the bands from 780 irreducible k-points. The sums over the Fermi surface are at 300 K, without spin–orbit coupling. The plasma frequency is Drude's, unscreened. All electrons are taken to have one mean free path λ, which isn't calculated. Correlations that make electrons heavier are left out."], "structure": {"cell": {"a": 8.415, "c": 5.011}, "sites": [["Hf", "2a", 0, 0, 0], ["Ni", "8f", 0.25, 0.25, 0.25], ["Al", "8i", 0.3402, 0, 0], ["Al", "8j", 0.2817, 0.5, 0]], "relaxed_in": "r²SCAN", "starting_structure": "a guess, made by putting other elements into another crystal's structure, and relaxing or resizing it with learned potentials"}, "values": {"plasma_frequency_eV": 4.15, "rms_fermi_velocity_1e5_m_per_s": 4.65, "resistivity_times_mean_free_path_1e-16_ohm_m2": 14.5, "lowest_plasma_frequency_eV": 4.12, "highest_plasma_frequency_eV": 4.21, "resistivity_times_mean_free_path_along_best_axis_1e-16_ohm_m2": 13.2, "resistivity_times_mean_free_path_along_worst_axis_1e-16_ohm_m2": 15.3}, "ground_state": {"method": "r²SCAN", "program": "dft", "energy_above_hull_meV_per_atom": 33, "magnetic_order": "none"}, "notes_on_the_results": {"notes": ["The plasma frequency is 4.12 eV in the ab plane and 4.21 along c, with a root mean square of 4.15. On their own k-mesh, these sums have 0.42 states per eV and atom at the Fermi level.", "The resistivity times λ is 15.3 × 10⁻¹⁶ Ω m² in the ab plane and 13.2 along c, with a harmonic mean of 14.5."]}, "run_times": {"this_property": ["r²SCAN single point with band energies (13 atoms, 256 k-points, bands at 51 k-points): 15 s on 4 vCPUs (AMD EPYC).", "r²SCAN single point with band energies, 6 runs (13 atoms, 256 k-points): from 8 s (bands at 120 k-points) to 19 s (bands at 780 k-points) on 16 vCPUs (AMD EPYC), summing to 81 s.", "BoltzTraP2, band interpolation and Boltzmann transport, 4 runs (13 atoms, 6 bands): from 5 s (120 irreducible k-points) to 8 s (780 irreducible k-points) on 4 vCPUs (AMD EPYC), summing to 24 s.", "Together these used 24 vCPU-minutes."]}}